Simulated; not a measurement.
{"series": "Ordered monolayers: R = octadecyl; bare GaN(10-10); 3.04 molecules per nm²", "what_changes": "the head", "about": "These values are gathered from the members' own records, and the series may have further members that aren't given here. A pair of members is compared in the methods that have both. The methods disagree on it if two put it in opposite orders, each by more than any stated margin, and it's otherwise too close to tell if one is within that margin. Signs are counted likewise. A percentage is null where the mean size is within the margin. Agreement between methods doesn't show that they're right.", "quantities": [{"quantity": "the energy of the equation, per molecule, in eV", "methods_and_checks": ["Plane-wave PAW DFT in VASP 6.6.1, at 0 K with no vibrations. rev-vdW-DF2 relaxed the structures, and r²SCAN+rVV10, optB88-vdW and BEEF-vdW are single points on those. These calculations missed our marks against measured monolayers, as their changes of work function are off by 69 to 87%, mostly too negative, and their energies are unchecked. A second, harder search of 55 random layers found a packing over 0.1 eV lower for 3 of them, by up to 0.3 eV (16%). It moved their changes of work function, which depend strongly on the packing, by about 0.14 eV (12%) on average, and by up to 1.6 eV."], "members": [{"member": "R–COOH → RCOO* + H*", "rev-vdW-DF2": -4.8, "r²SCAN+rVV10": -5.08, "optB88-vdW": -5.53, "BEEF-vdW": -4.35}, {"member": "R–NH₂ → RNH₂*", "note": "Protons moved as it relaxed. In each cell the molecules have given 1 to the face, where by the equation they give none. The values are of the relaxed structure.", "rev-vdW-DF2": -3.44, "r²SCAN+rVV10": -3.62, "optB88-vdW": -4.12, "BEEF-vdW": -2.9}, {"member": "R–OH → RO* + H*", "rev-vdW-DF2": -3.83, "r²SCAN+rVV10": -4.05, "optB88-vdW": -4.53, "BEEF-vdW": -3.29}, {"member": "R–PO(OH)₂ → RPO₃H* + H*", "note": "Protons moved as it relaxed. In each cell the molecules have given 2 to the face, where by the equation they give 1. The values are of the relaxed structure.", "rev-vdW-DF2": -6.5, "r²SCAN+rVV10": -6.91, "optB88-vdW": -7.26, "BEEF-vdW": -5.94}, {"member": "R–SH → RS* + H*", "rev-vdW-DF2": -4.19, "r²SCAN+rVV10": -4.41, "optB88-vdW": -4.86, "BEEF-vdW": -3.64}, {"member": "R–SO₃H → RSO₃* + H*", "rev-vdW-DF2": -5.16, "r²SCAN+rVV10": -5.45, "optB88-vdW": -5.9, "BEEF-vdW": -4.81}], "agreement": {"margin": 0.1, "all methods": {"on_each_member's_sign": {"agree": 6, "disagree": 0}, "on_each_pair's_order": {"agree": 15, "disagree": 0}}, "r²SCAN+rVV10 against rev-vdW-DF2": {"on_each_member's_sign": {"agree": 6, "disagree": 0}, "on_each_pair's_order": {"agree": 15, "disagree": 0}, "mean_difference": -0.267, "mean_absolute_difference_as_percent_of_the_mean_size": 5.7, "mean_absolute_difference_in_changes_between_members_as_percent_of_their_mean_size": 7.1}, "optB88-vdW against rev-vdW-DF2": {"on_each_member's_sign": {"agree": 6, "disagree": 0}, "on_each_pair's_order": {"agree": 15, "disagree": 0}, "mean_difference": -0.713, "mean_absolute_difference_as_percent_of_the_mean_size": 15.3, "mean_absolute_difference_in_changes_between_members_as_percent_of_their_mean_size": 3.3}, "BEEF-vdW against rev-vdW-DF2": {"on_each_member's_sign": {"agree": 6, "disagree": 0}, "on_each_pair's_order": {"agree": 15, "disagree": 0}, "mean_difference": 0.498, "mean_absolute_difference_as_percent_of_the_mean_size": 10.7, "mean_absolute_difference_in_changes_between_members_as_percent_of_their_mean_size": 6.8}}}, {"quantity": "the change of work function, in eV", "methods_and_checks": ["Plane-wave PAW DFT in VASP 6.6.1, at 0 K with no vibrations. rev-vdW-DF2 relaxed the structures, and r²SCAN+rVV10, optB88-vdW and BEEF-vdW are single points on those. These calculations missed our marks against measured monolayers, as their changes of work function are off by 69 to 87%, mostly too negative, and their energies are unchecked. A second, harder search of 55 random layers found a packing over 0.1 eV lower for 3 of them, by up to 0.3 eV (16%). It moved their changes of work function, which depend strongly on the packing, by about 0.14 eV (12%) on average, and by up to 1.6 eV."], "members": [{"member": "R–COOH → RCOO* + H*", "rev-vdW-DF2": -1.29, "r²SCAN+rVV10": -1.26, "optB88-vdW": -1.28, "BEEF-vdW": -1.19}, {"member": "R–NH₂ → RNH₂*", "note": "Protons moved as it relaxed. In each cell the molecules have given 1 to the face, where by the equation they give none. The values are of the relaxed structure.", "rev-vdW-DF2": -0.79, "r²SCAN+rVV10": -0.74, "optB88-vdW": -0.78, "BEEF-vdW": -0.68}, {"member": "R–OH → RO* + H*", "rev-vdW-DF2": -0.18, "r²SCAN+rVV10": -0.12, "optB88-vdW": -0.17, "BEEF-vdW": -0.07}, {"member": "R–PO(OH)₂ → RPO₃H* + H*", "note": "Protons moved as it relaxed. In each cell the molecules have given 2 to the face, where by the equation they give 1. The values are of the relaxed structure.", "rev-vdW-DF2": 0.47, "r²SCAN+rVV10": 0.6, "optB88-vdW": 0.49, "BEEF-vdW": 0.65}, {"member": "R–SH → RS* + H*", "rev-vdW-DF2": -0.22, "r²SCAN+rVV10": -0.15, "optB88-vdW": -0.21, "BEEF-vdW": -0.11}, {"member": "R–SO₃H → RSO₃* + H*", "rev-vdW-DF2": -0.44, "r²SCAN+rVV10": -0.38, "optB88-vdW": -0.43, "BEEF-vdW": -0.34}], "agreement": {"margin": 0.3, "all methods": {"on_each_member's_sign": {"agree": 4, "disagree": 0, "too_close_to_tell": 2}, "on_each_pair's_order": {"agree": 12, "disagree": 0, "too_close_to_tell": 3}}, "r²SCAN+rVV10 against rev-vdW-DF2": {"on_each_member's_sign": {"agree": 4, "disagree": 0, "too_close_to_tell": 2}, "on_each_pair's_order": {"agree": 12, "disagree": 0, "too_close_to_tell": 3}, "mean_difference": 0.0667, "mean_absolute_difference_as_percent_of_the_mean_size": 11.8, "mean_absolute_difference_in_changes_between_members_as_percent_of_their_mean_size": 5.2}, "optB88-vdW against rev-vdW-DF2": {"on_each_member's_sign": {"agree": 4, "disagree": 0, "too_close_to_tell": 2}, "on_each_pair's_order": {"agree": 12, "disagree": 0, "too_close_to_tell": 3}, "mean_difference": 0.0117, "mean_absolute_difference_as_percent_of_the_mean_size": 2.1, "mean_absolute_difference_in_changes_between_members_as_percent_of_their_mean_size": 0.5}, "BEEF-vdW against rev-vdW-DF2": {"on_each_member's_sign": {"agree": 4, "disagree": 0, "too_close_to_tell": 2}, "on_each_pair's_order": {"agree": 12, "disagree": 0, "too_close_to_tell": 3}, "mean_difference": 0.118, "mean_absolute_difference_as_percent_of_the_mean_size": 20.9, "mean_absolute_difference_in_changes_between_members_as_percent_of_their_mean_size": 4.0}}}]}